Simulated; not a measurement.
{"material": "P6₃/mmc Ti₃SiC₂(0001) on R-3m KNdS₂(0001)", "family": "metals on semiconductors and insulators", "design": {"substrate": "KNdS2", "film": "Ti3SiC2", "fit": 1}, "method": "One abrupt interface between two stoichiometric slabs in vacuum, at 0 K, with the film strained to the substrate. Indices are on the axes of each space group's standard setting. Each crystal was relaxed beforehand in r²SCAN+rVV10 in VASP. The learned potential PET-MAD ranked its faces and endings, and with D3 chose the arrangement, and but for magnetic metals and some other magnets set the film's thinning and inner displacements and each slab's far face, which DFT holds as they are. r²SCAN+rVV10 in our DFT code (PAW, 480 eV, dipole correction) relaxed up to 6 Å on each side of the interface, and the same atoms of each slab alone, for up to three pairs of endings. The values are those of the pair with the highest work of separation less the cost of its two cuts, which is the potential's less what the bare slabs gain in DFT. Band edges are those of the unstrained bulk crystals in HSE06, plus any spin–orbit shift from r²SCAN in VASP, lined up by the atoms' potentials in each slab's middle, and followed to the interface along any field there.", "check_against_measurements": {"summary": "The barriers were compared with published measurements on 249 pairs, whatever face was measured and with a pair's two barriers related by its measured gap, and were 0.45 eV off for electrons and 0.53 for holes (root mean square), with the largest misses on wide gaps. Their differences between two substrates under one metal beat predicting none, though for electrons only narrowly without the gaps of over 5 eV, but those between two metals on one substrate didn't: they were 0.44 eV off against 0.38, though 70% of those measured at 0.2 eV or more had the right sign. The works were compared with those of 62 pairs, mostly from liquid drops on ceramics or glass and then raised by 28% (the median by which the solid metals' calculated surface energies exceed their liquids' measured surface tensions), and were 0.76 J/m² too high on average, most of all on nitrides, SiC and diamond, and their differences were worse than predicting none (1.04 against 0.54 J/m²). The dipole is unchecked. Where two metals' barriers were calculated to differ by 0.65 eV or more, the measured difference was typically a third of that, so a ranking of metals is the calculation's, and may not hold in real contacts. The 25 electron barriers that were calculated at 0.6 eV or less, with 1.5 eV or more for holes, were 0.5 eV too low on average. About a fifth of the library was added after this comparison: most of its magnets, ordered alloys and semimetals, every crystal of over 24 atoms, and those with Pr, Nd or a noble gas. Eleven electron barriers with those metals, seven of them Cr's, were then 0.77 eV off, or 0.43 without Cr on BN, which was 2.2 eV too low. Three more were stopped unfinished.", "properties": {"electron barrier": {"bar": "missed, with an error in a change of substrate of 0.63 eV, against a bar of 0.40 and 1.31 for predicting no change", "least_change_taken_as_resolved": "0.65 eV"}, "hole barrier": {"bar": "missed, with an error in a change of substrate of 0.80 eV, against a bar of 0.40 and 1.71 for predicting no change", "least_change_taken_as_resolved": "0.8 eV"}}, "failed": {"a barrier's change between two metals on one substrate": "an error of 0.44 eV, against a bar of 0.40 and 0.38 for predicting no change", "work of separation": "an error in a change of 1.04 J/m², against a bar of 0.45 and 0.54 for predicting no change"}}, "known_limit": "Against measurements of liquid metals on crystals with a gap, this method's works of separation did worse than predicting no change. They are those of ideal, clean faces, and can be many times the measured ones, above all on diamond, SiC and nitrides.", "warnings": ["The 4f electrons of Nd are held in the core, as for a trivalent atom, by pslibrary's PAW files with an added f projector that was set by agreement with VASP.", "In real KNdS₂, 4f levels can lie inside this gap, which may then be narrower, and neither code has them.", "Nothing tests how far the two crystals would react in time, or whether this interface could be grown. Other faces, endings or oxygen contents can give very different values."], "caution": "Some of these results are doubtful; see the notes after them.", "substrate": {"formula": "KNdS2", "space_group": "R-3m", "lattice_lengths_A": [4.172, 4.172, 21.868], "face": "(0001)", "cells_in_the_ending": 2, "outer_planes_before_relaxing": "K, S₂ at 2.1 Å", "on_the_relaxed_bare_face": "each element's outermost atom lies at a depth of 0.0 Å for K, 1.8 Å for S and 3.3 Å for Nd", "hse06_gap_eV": 3.07, "r2scan_rvv10_gap_without_spin_orbit_coupling_eV": 2.53, "spin_orbit_coupling_included": true, "bare_ionisation_energy_eV": 2.76, "bare_electron_affinity_eV": -0.31}, "film": {"formula": "Ti3SiC2", "space_group": "P6_3/mmc", "lattice_lengths_A": [3.066, 3.066, 17.651], "face": "(0001)", "cells_in_the_ending": 1, "outer_planes_before_relaxing": "Si, Ti at 2.0 Å", "on_the_relaxed_bare_face": "each element's outermost atom lies at a depth of 0.0 Å for Si, 2.3 Å for Ti and 3.3 Å for C", "note": "The lattice lengths are the unstrained crystal's, and the bare levels the strained film's.", "bare_work_function_eV": 4.97}, "fit": "7 cells of Ti₃SiC₂(0001) on 4 of KNdS₂(0001), with [41-50] along [1-210], in 60.3 Å² and 132 atoms; the film is strained by +2.9% and +2.9% in the plane and −2.1% along its normal", "values": {"electron_barrier_eV": 2.77, "hole_barrier_eV": 0.31, "work_of_separation_J_per_m2": 0.36, "shortest_distance_across_A": 3.48, "interface_dipole_eV": 2.52}, "standard_errors": {"electron_barrier_eV": 0.2, "hole_barrier_eV": 0.2, "interface_dipole_eV": 0.2}, "definitions": {"electron_barrier_eV": "The substrate's conduction edge less the Fermi level.", "hole_barrier_eV": "The Fermi level less the substrate's valence edge.", "work_of_separation_J_per_m2": "The energy to part the interface into two relaxed slabs, with the film still strained.", "shortest_distance_across_A": "The shortest distance between an atom of the substrate and one of the film.", "interface_dipole_eV": "How far joining raises the film's levels against the substrate's, from where a common vacuum level puts them.", "standard_errors": "Rough allowances for tied endings, a field in a slab, charge in r²SCAN's bands or a semimetal's gap on the k-mesh. They aren't statistical, and leave out the method's own error."}, "search": ["the learned potential PET-MAD, with D3's dispersion, relaxed 32 placings of 2 pairs of endings, and has a work of separation of 0.53 J/m² for this one", "KNdS₂(0001) is made neutral by a partly filled outer plane, and ends, before relaxing and in 2 cells of its face, in K, S₂ at 2.1 Å", "Ti₃SiC₂ ends, before relaxing and in one cell of its face, in Si, Ti at 2.0 Å", "the potential has no spin, and was given La in place of Nd"], "other_endings": ["in the same DFT with Ti₃SiC₂ ending in Ti, C at 1.1 Å, Ti at 2.4 Å, which ranks 0.42 J/m² behind: electron barrier 2.78 eV, hole barrier 0.29 eV, dipole +2.23 eV and work of separation 0.25 J/m², with a bare work function of 4.70 eV for Ti₃SiC₂ and Ti–K nearest across (its joined cell's furthest atom, of K, moved 0.27 Å; less sure, for charge in r²SCAN's own bands)"], "bonding": "shortest distance across 3.48 Å (Si–K, the film's atom first); contacts within 1.17 times their covalent radii and 0.7 Å of both atoms' shortest: Si–K 10.0 per nm² at 3.48–3.55 Å", "structure": {"cell_A": [[-8.344, 0.0, 0.0], [4.172, -7.226, 0.0], [0.0, 0.0, 53.76]], "symbols": "K S S Nd Nd S S K K S S Nd Nd S S K K S S Nd Nd S S K K S S Nd Nd S S K K S S Nd Nd S S K K S S Nd Nd S S K Ti C Ti C Ti Si Ti C Ti C Ti Si Ti C Ti C Ti Si Ti C Ti C Ti Si Ti C Ti C Ti Si Ti C Ti C Ti Si Ti C Ti C Ti Si Ti C Ti C Ti Si Ti C Ti C Ti Si Ti C Ti C Ti Si Ti C Ti C Ti Si Ti C Ti C Ti Si Ti C Ti C Ti Si Ti C Ti C Ti Si", "substrate_atoms": 48, "positions_from_the_learned_potential_A": [[-2.12, -3.63, 7.28], [-4.16, -4.81, 9.12], [-0.03, -4.83, 9.05], [0.01, -2.4, 10.63], [-2.1, -6.03, 10.71], [-2.06, -3.6, 12.26], [2.06, -3.63, 12.26], [0.0, -4.82, 14.34], [-4.17, -4.82, 14.34], [-2.09, -6.02, 16.44], [0.0, -2.41, 16.44], [2.09, -3.61, 17.98], [-2.09, -3.61, 17.98], [0.0, -4.82, 19.52], [-4.17, -4.82, 19.52], [0.0, -2.41, 21.63], [-2.09, -6.02, 21.63], [-2.1, -3.62, 23.63], [-6.24, -3.6, 23.64], [-4.18, -4.82, 25.29], [0.01, -4.82, 25.22], [-0.05, -2.45, 26.76], [-2.05, -6.03, 26.8], [-2.2, -3.67, 28.71], [-4.2, -0.02, 7.28], [-6.24, -1.19, 9.12], [-2.11, -1.22, 9.05], [2.1, -6.01, 10.63], [-4.19, -2.42, 10.71], [0.02, -7.21, 12.26], [-0.02, -0.01, 12.26], [-2.09, -1.2, 14.34], [-6.26, -1.2, 14.34], [-4.17, -2.41, 16.44], [2.09, -6.02, 16.44], [-0.0, -0.0, 17.98], [-4.17, -0.0, 17.98], [-2.09, -1.2, 19.52], [-6.26, -1.2, 19.52], [2.09, -6.02, 21.63], [-4.17, -2.41, 21.63], [-4.2, -0.02, 23.64], [-4.15, -7.22, 23.65], [-6.29, -1.22, 25.32], [-2.08, -1.2, 25.23], [2.08, -6.03, 26.74], [-4.16, -2.37, 26.79], [0.15, -7.13, 28.82], [-1.34, -6.93, 46.48], [-3.13, -6.58, 45.55], [-6.7, -1.08, 44.23], [-1.34, -6.93, 42.98], [-3.13, -6.58, 41.91], [-6.7, -1.08, 39.92], [-3.13, -6.58, 37.94], [-1.34, -6.92, 36.86], [-6.72, -1.07, 35.62], [-3.13, -6.55, 34.37], [-1.4, -6.92, 33.34], [-6.28, -1.15, 31.2], [1.64, -5.9, 46.48], [-0.15, -5.55, 45.55], [-3.72, -0.04, 44.23], [1.64, -5.89, 42.98], [-0.15, -5.55, 41.91], [-3.72, -0.04, 39.92], [-0.15, -5.55, 37.94], [1.64, -5.89, 36.86], [-3.72, -0.04, 35.59], [-0.14, -5.53, 34.26], [1.7, -5.9, 33.31], [-1.71, -1.33, 31.16], [-0.74, -3.83, 46.48], [-2.53, -3.49, 45.55], [-1.94, -5.21, 44.23], [-0.74, -3.83, 42.98], [-2.53, -3.49, 41.91], [-1.93, -5.21, 39.92], [-2.53, -3.48, 37.94], [-0.74, -3.83, 36.86], [-1.93, -5.17, 35.57], [-2.51, -3.49, 34.24], [-0.67, -3.79, 33.2], [-2.66, -6.08, 31.14], [-3.72, -4.86, 46.48], [-5.51, -4.52, 45.55], [3.43, -6.24, 44.23], [-3.72, -4.86, 42.98], [-5.51, -4.52, 41.91], [3.43, -6.24, 39.92], [-5.51, -4.51, 37.94], [-3.72, -4.86, 36.86], [3.44, -6.24, 35.6], [-5.5, -4.53, 34.37], [-3.78, -4.86, 33.24], [3.32, -6.34, 31.15], [-6.11, -2.8, 46.48], [0.45, -2.46, 45.55], [1.04, -4.17, 44.23], [-6.11, -2.8, 42.98], [0.45, -2.45, 41.91], [1.05, -4.17, 39.92], [0.45, -2.45, 37.94], [-6.11, -2.79, 36.86], [1.03, -4.17, 35.6], [0.42, -2.46, 34.34], [-6.13, -2.77, 33.32], [1.84, -4.36, 31.2], [-0.15, -0.73, 46.48], [-1.93, -0.39, 45.55], [-1.34, -2.11, 44.23], [-0.15, -0.73, 42.98], [-1.93, -0.39, 41.91], [-1.34, -2.11, 39.92], [-1.93, -0.38, 37.94], [-0.15, -0.73, 36.86], [-1.34, -2.11, 35.57], [-1.93, -0.4, 34.35], [-0.09, -0.7, 33.22], [0.27, -2.53, 30.9], [-3.13, -1.77, 46.48], [-4.91, -1.42, 45.55], [-4.32, -3.14, 44.23], [-3.13, -1.77, 42.98], [-4.91, -1.42, 41.91], [-4.32, -3.14, 39.92], [-4.91, -1.42, 37.94], [-3.13, -1.76, 36.86], [-4.32, -3.14, 35.61], [-4.92, -1.4, 34.37], [-3.16, -1.79, 33.28], [-4.6, -2.88, 31.14]], "relaxed_positions_A": [[-2.12, -3.63, 7.28], [-4.16, -4.81, 9.12], [-0.03, -4.83, 9.05], [0.01, -2.4, 10.63], [-2.1, -6.03, 10.71], [-2.06, -3.6, 12.26], [2.06, -3.63, 12.26], [0.0, -4.82, 14.34], [-4.17, -4.82, 14.34], [-2.09, -6.02, 16.44], [0.0, -2.41, 16.44], [2.09, -3.61, 17.98], [-2.09, -3.61, 17.98], [0.0, -4.82, 19.52], [-4.17, -4.82, 19.52], [0.0, -2.41, 21.63], [-2.09, -6.02, 21.63], [-2.1, -3.62, 23.72], [-6.25, -3.6, 23.73], [-4.19, -4.82, 25.31], [0.01, -4.81, 25.25], [-0.04, -2.43, 26.78], [-2.07, -6.02, 26.81], [-2.19, -3.63, 28.66], [-4.2, -0.02, 7.28], [-6.24, -1.19, 9.12], [-2.11, -1.22, 9.05], [2.1, -6.01, 10.63], [-4.19, -2.42, 10.71], [0.02, -7.21, 12.26], [-0.02, -0.01, 12.26], [-2.09, -1.2, 14.34], [-6.26, -1.2, 14.34], [-4.17, -2.41, 16.44], [2.09, -6.02, 16.44], [0.0, 0.0, 17.98], [-4.17, 0.0, 17.98], [-2.09, -1.2, 19.52], [-6.26, -1.2, 19.52], [2.09, -6.02, 21.63], [-4.17, -2.41, 21.63], [-4.2, -0.01, 23.72], [-4.16, -7.21, 23.73], [-6.29, -1.22, 25.33], [-2.08, -1.19, 25.25], [2.07, -6.03, 26.76], [-4.17, -2.38, 26.78], [0.08, -7.18, 28.72], [-1.32, -6.95, 46.48], [-3.11, -6.61, 45.54], [-6.68, -1.1, 44.22], [-1.32, -6.95, 42.97], [-3.11, -6.6, 41.9], [-6.68, -1.1, 39.92], [-3.11, -6.6, 37.94], [-1.32, -6.94, 36.86], [-6.7, -1.09, 35.62], [-3.1, -6.58, 34.35], [-1.36, -6.96, 33.31], [-6.32, -1.15, 31.16], [1.66, -5.92, 46.48], [-0.13, -5.57, 45.54], [-3.7, -0.07, 44.22], [1.66, -5.92, 42.97], [-0.13, -5.57, 41.9], [-3.7, -0.07, 39.92], [-0.13, -5.57, 37.94], [1.66, -5.91, 36.86], [-3.69, -0.06, 35.59], [-0.12, -5.56, 34.27], [1.72, -5.92, 33.28], [-1.77, -1.13, 31.13], [-0.72, -3.85, 46.48], [-2.51, -3.51, 45.54], [-1.92, -5.23, 44.22], [-0.72, -3.85, 42.97], [-2.51, -3.51, 41.9], [-1.91, -5.23, 39.92], [-2.51, -3.5, 37.94], [-0.72, -3.85, 36.86], [-1.91, -5.21, 35.58], [-2.49, -3.5, 34.22], [-0.63, -3.86, 33.18], [-2.61, -6.05, 31.15], [-3.7, -4.89, 46.48], [-5.49, -4.54, 45.54], [3.45, -6.26, 44.22], [-3.7, -4.88, 42.97], [-5.49, -4.54, 41.9], [3.45, -6.26, 39.92], [-5.49, -4.54, 37.94], [-3.7, -4.88, 36.86], [3.46, -6.26, 35.6], [-5.49, -4.54, 34.35], [-3.74, -4.87, 33.24], [3.38, -6.23, 31.16], [-6.09, -2.82, 46.48], [0.47, -2.48, 45.54], [1.06, -4.2, 44.22], [-6.09, -2.82, 42.97], [0.47, -2.47, 41.9], [1.07, -4.2, 39.92], [0.47, -2.47, 37.94], [-6.09, -2.81, 36.86], [1.06, -4.19, 35.6], [0.45, -2.48, 34.34], [-6.11, -2.78, 33.31], [1.72, -4.35, 31.21], [-0.13, -0.76, 46.48], [-1.91, -0.41, 45.54], [-1.32, -2.13, 44.22], [-0.13, -0.75, 42.97], [-1.91, -0.41, 41.9], [-1.32, -2.13, 39.92], [-1.92, -0.41, 37.94], [-0.13, -0.75, 36.86], [-1.31, -2.13, 35.57], [-1.9, -0.42, 34.33], [-0.08, -0.73, 33.23], [0.17, -2.46, 30.93], [-3.11, -1.79, 46.48], [-4.89, -1.44, 45.54], [-4.3, -3.16, 44.22], [-3.11, -1.79, 42.97], [-4.89, -1.44, 41.9], [-4.3, -3.16, 39.92], [-4.9, -1.44, 37.94], [-3.11, -1.78, 36.86], [-4.3, -3.16, 35.6], [-4.89, -1.43, 34.34], [-3.14, -1.79, 33.25], [-4.7, -2.9, 31.07]], "largest_force_eV_per_A": 0.032}, "notes_on_the_results": {"warnings": ["KNdS₂'s bare levels, and so the dipole, are those of its partly filled plane, and may be far from a real surface's. So may the line-up, where the crystals hardly bond.", "The Fermi level has reached r²SCAN's own valence band, whose carriers hold it back, so the barriers are less sure. The edges are read just behind the relaxed atoms.", "The joined cell has rearranged, moving an atom of Si in Ti₃SiC₂ by 2.2 Å, and another search could end elsewhere.", "Alone, the slab of Ti₃SiC₂ has rearranged, moving an atom of Si by 2.3 Å, much as in the joined cell. Its bare levels are that slab's, and the work is measured against it."]}, "run_times": ["structure search with the learned potential PET-MAD and D3 (132 atoms): 320 s on 16 vCPUs (AMD EPYC).", "r²SCAN+rVV10 potentials and edges of a bulk crystal in our DFT code (4 atoms): 8 s on 16 vCPUs (Intel Xeon).", "HSE06 band edges of a bulk crystal in our DFT code (4 atoms): 13 s on 16 vCPUs (AMD EPYC).", "r²SCAN+rVV10 relaxation of a slab in our DFT code, 5 runs (48 to 132 atoms): 95 to 812 s each on 16 vCPUs (AMD EPYC, Intel Xeon).", "r²SCAN+rVV10 single point of a slab in our DFT code, 2 runs (132 atoms): 309 to 631 s each on 60 vCPUs (AMD EPYC, Intel Xeon).", "r²SCAN+rVV10 single point of a slab in our DFT code, 3 runs (48 to 84 atoms): 99 to 286 s each on 16 vCPUs (AMD EPYC, Intel Xeon)."]}